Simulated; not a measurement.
{"title": "Ordered monolayers of R–PO(OH)₂ (R = butyl) on bare NiAl(110)", "method": "Plane-wave PAW DFT in VASP 6.6.1, at 0 K with no vibrations. rev-vdW-DF2 relaxed the structures, and r²SCAN+rVV10, optB88-vdW and BEEF-vdW are single points on those. The three vdW-DFs use VASP's recommended PAW datasets at 500 eV, and r²SCAN+rVV10 harder ones at 600 eV. The single points have real-space projectors, a dipole correction and on a metal a finer mesh of k-points than the relaxations. Smearing is Gaussian, of 0.15 eV on a metal and otherwise 0.03, and energies are extrapolated to none. At each density, rigid molecules with extended chains were packed from random starts, the learned potential PET-MAD-S with D3 relaxed and varied the best of those, and DFT relaxed the lowest few. The free molecule is the lowest of up to four conformers, with its chain extended. A second search on the potential began from the lowest arrangements of the heads and their protons that it had found with ethyl tails.", "known_errors": "This kind of calculation missed our marks against measured monolayers, each of which was compared at its measured density, or else at the one with the lowest energy per molecule. For 33 layers the change of work function was off by 0.5 to 0.6 eV (69 to 87%, by the functional), mostly too negative, which is about as poor as guessing one value. Only 8 of those were measured from a clean face, and there rev-vdW-DF2 was off by 0.4 eV (56%). The tilts of 22 were off by 23° (109%), mostly too large. The thicknesses of 13 were off by 18%, and the densities of 18 by 19%, both mostly too small. The energies are unchecked. A second, harder search of 55 random layers found a packing over 0.1 eV lower for 3 of them, by up to 0.3 eV (16%). It moved their changes of work function, which depend strongly on the packing, by about 0.14 eV (12%) on average, and by up to 1.6 eV. Finer k-points moved 16 layers' energies by at most 0.02 eV (0.3% on average). The layer is a perfect crystal with at most three molecules in its cell, on a flat face. So small a cell can space the heads unevenly, which overstates a layer's crowding. A real layer has disordered chains, domains and pinholes, and may rebuild the face, as thiolates do on Cu, Ag and Au by binding adatoms. The search started from the stated form of the head, with acidic protons free to move, so another form may be lower. No barrier to forming the layer, or to its falling apart, was calculated. The energies leave out the entropy that a gas loses on binding, and any solvent, so they don't by themselves say which density forms. ", "face": {"name": "bare NiAl(110)", "made": "The slab was cut from the bulk crystal, with 4 atomic layers. The lowest 2 are held at the bulk's places. It keeps the lattice constants of r²SCAN+rVV10, and was relaxed again in each layer's own cell."}, "molecule": {"formula": "C₄H₁₁O₃P", "smiles": "OP(=O)(O)CCCC", "R": "butyl"}, "equation": "R–PO(OH)₂ → RPO₃H* + ½ H₂", "notation": "* marks what is on the face, and a negative energy is downhill from the clean face and the gas. A tilt is from the face's normal, and the thickness runs from the clean face's highest atom to each molecule's highest, both other than H, and is averaged over the cell's molecules. The change of work function is that of the vacuum level over the face, against that under the slab.", "layers": [{"molecules_per_nm²": 4.33, "area_per_molecule_Å²": 23.1, "molecules_in_the_cell": 1, "k_points": "9×9", "energy_of_the_equation_per_molecule_eV": {"rev-vdW-DF2": -2.6, "r²SCAN+rVV10": -2.64, "optB88-vdW": -2.93, "BEEF-vdW": -2.31}, "energy_per_area_in_rev-vdW-DF2_eV_per_nm²": -11.3, "change_of_work_function_eV": {"rev-vdW-DF2": -1.92, "r²SCAN+rVV10": -2.03, "optB88-vdW": -1.89, "BEEF-vdW": -1.86}, "work_function_of_the_clean_slab_eV": {"rev-vdW-DF2": 4.97, "r²SCAN+rVV10": 4.9, "optB88-vdW": 4.91, "BEEF-vdW": 4.93}, "tilt_of_each_tail_degrees": [37], "thickness_Å": 7.4, "gauche_bonds_within_the_cell's_tails": 0, "each_molecule's_bonds_to_the_face_Å": ["O–Al 1.88, O–Al 1.91"], "packings_relaxed_with_the_potential": 235, "DFT's_other_packings_above_it_eV_per_molecule": [0.07, 0.11]}, {"molecules_per_nm²": 3.46, "area_per_molecule_Å²": 28.9, "molecules_in_the_cell": 2, "k_points": "4×8", "energy_of_the_equation_per_molecule_eV": {"rev-vdW-DF2": -2.54, "r²SCAN+rVV10": -2.59, "optB88-vdW": -2.83, "BEEF-vdW": -2.27}, "energy_per_area_in_rev-vdW-DF2_eV_per_nm²": -8.8, "change_of_work_function_eV": {"rev-vdW-DF2": -1.72, "r²SCAN+rVV10": -1.83, "optB88-vdW": -1.71, "BEEF-vdW": -1.66}, "work_function_of_the_clean_slab_eV": {"rev-vdW-DF2": 4.91, "r²SCAN+rVV10": 4.88, "optB88-vdW": 4.89, "BEEF-vdW": 4.91}, "tilt_of_each_tail_degrees": [55, 39], "thickness_Å": 6.9, "gauche_bonds_within_the_cell's_tails": 0, "each_molecule's_bonds_to_the_face_Å": ["O–Al 1.86, O–Al 1.88", "O–Al 1.92, O–Al 1.92"], "packings_relaxed_with_the_potential": 239, "DFT's_other_packings_above_it_eV_per_molecule": [0.05, 0.08]}], "between_the_densities": {"molecules_per_nm²_with_the_lowest_energy_per_molecule": {"rev-vdW-DF2": 4.33, "r²SCAN+rVV10": 4.33, "optB88-vdW": 4.33, "BEEF-vdW": 4.33}, "one_density_is_within_0.05_eV_of_the_lowest_in_every_method": true, "energy_of_each_added_molecule_eV": {"from 3.46 to 4.33 per nm²": {"rev-vdW-DF2": -2.9, "r²SCAN+rVV10": -2.9, "optB88-vdW": -3.3, "BEEF-vdW": -2.5}}, "note": "An added molecule's energy is a small difference between two layers, which magnifies their errors several times."}, "structure_of_one_layer": {"molecules_per_nm²": 4.33, "cell_Å": [[-2.857, 4.041, 0.0], [-2.857, -4.041, 0.0], [0.0, 0.0, 36.0]], "atoms_Å": ["Ni -2.86 2.02 1.00 held", "Al -4.29 0.00 1.00 held", "Ni 0.00 0.00 3.02 held", "Al -1.43 -2.02 3.02 held", "Ni -2.86 -2.02 5.06", "Al -1.43 0.00 5.02", "Ni -2.87 -0.00 6.89", "Al -1.40 2.02 7.38", "Ni -2.86 -2.02 1.00 held", "Al -1.43 0.00 1.00 held", "Ni -2.86 0.00 3.02 held", "Al -1.43 2.02 3.02 held", "Ni -2.86 2.02 5.11", "Al -4.29 0.00 5.01", "Ni 0.02 0.01 6.89", "Al -1.44 -2.00 7.40", "O -1.56 1.97 9.26", "P -2.84 1.73 10.07", "O -4.12 2.09 9.30", "O -2.86 0.22 10.60", "C -2.80 2.68 11.59", "C -1.67 2.29 12.55", "C -1.51 3.30 13.69", "C -0.36 2.95 14.63", "H -2.59 -0.47 9.94", "H -3.79 2.59 12.07", "H -2.70 3.73 11.27", "H -0.72 2.24 11.99", "H -1.85 1.28 12.96", "H -2.46 3.35 14.26", "H -1.35 4.30 13.26", "H -0.26 3.69 15.45", "H -0.51 1.96 15.10", "H 0.60 2.91 14.09"]}, "run_times": ["rev-vdW-DF2 relaxation of a molecule in VASP, with the learned potential PET-MAD-S choosing the steps, 4 runs (19 atoms): 325 to 1,616 s each on 32 vCPUs (AMD EPYC).", "single points of a molecule in VASP, in rev-vdW-DF2, optB88-vdW, BEEF-vdW (19 atoms): 177 s on 32 vCPUs (Intel Xeon).", "single points of a molecule in VASP, in r²SCAN+rVV10 (19 atoms): 283 s on 32 vCPUs (AMD EPYC).", "rev-vdW-DF2 relaxation of a molecule in VASP, with the learned potential PET-MAD-S choosing the steps (2 atoms): 160 s on 8 vCPUs (AMD EPYC).", "single points of a molecule in VASP, in rev-vdW-DF2, optB88-vdW, BEEF-vdW (2 atoms): 206 s on 8 vCPUs (AMD EPYC).", "single points of a molecule in VASP, in r²SCAN+rVV10 (2 atoms): 183 s on 8 vCPUs (AMD EPYC).", "search over packings with the learned potential PET-MAD-S and D3, 6 runs (28 to 34 atoms): 112 to 253 s each on 16 vCPUs (AMD EPYC, Intel Xeon).", "rev-vdW-DF2 relaxation in VASP, with the learned potential PET-MAD-S choosing the steps, 8 runs (16 to 40 atoms): 483 to 1,356 s each on 16 vCPUs (AMD EPYC).", "single points in VASP, in rev-vdW-DF2, optB88-vdW, BEEF-vdW, 3 runs (16 to 40 atoms): 1,271 to 2,320 s each on 16 vCPUs (AMD EPYC).", "single points in VASP, in r²SCAN+rVV10, 4 runs (16 to 76 atoms): 2,633 to 7,910 s each on 32 vCPUs (AMD EPYC, Intel Xeon).", "single points in VASP, in rev-vdW-DF2, with spin (34 atoms): 416 s on 16 vCPUs (Intel Xeon).", "search over packings with the learned potential PET-MAD-S and D3, 6 runs (64 to 76 atoms): 327 to 548 s each on 32 vCPUs (AMD EPYC, Intel Xeon).", "rev-vdW-DF2 relaxation in VASP, with the learned potential PET-MAD-S choosing the steps, 4 runs (76 atoms): 1,414 to 3,261 s each on 32 vCPUs (AMD EPYC).", "single points in VASP, in rev-vdW-DF2, optB88-vdW, BEEF-vdW (76 atoms): 2,339 s on 32 vCPUs (AMD EPYC).", "single points in VASP, in rev-vdW-DF2, with spin (76 atoms): 906 s on 32 vCPUs (AMD EPYC)."]}